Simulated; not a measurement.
{"reaction": "TaI5 + SiCl2 → Ta(SiCl2I)I4", "what": "Insertion in the gas: SiCl2 inserts into the Ta–I bond.", "about": "One reaction of two uncharged molecules in the gas. The first is a precursor for atomic layer or chemical vapour deposition, a fragment of one or the product of its earlier exchanges, and the other a co-reactant, etchant, by-product or radical that it may meet. Such reactions run where doses overlap, and are only analogues of those on a surface. The reaction was listed by rule, so the same pair may react faster in another way, and its molecules may never have been made. Each is taken as a monomer, though some, such as BH3 and many of Al's, dimerise. Formulas show which atoms are joined, and no multiple bonds.", "method": {"program": "PySCF 2.15.1, in Gaussian basis sets with density fitting. Elements beyond Kr have scalar-relativistic core potentials, and lighter ones no relativity.", "search": "The learned potential OrbMol-v2 searched each molecule's shapes, conformers and spins. It sought the path from random guesses with the bonds half made, and by drawing the free molecules together, and followed each saddle down on both sides. Isomers of one complex are taken to interconvert freely.", "structures": "The lowest few forms of each molecule and the lowest path's saddles were relaxed in ωB97X-D3(BJ), in def2-TZVP with def2-SVP on C and H. So were that path's intermediates, and the reactants' complex and the deepest one where the potential binds them by over 34 kJ/mol, in one whole spin. That functional also gave the harmonic vibrations (by finite differences), the dipoles, the Mayer bond orders and the Hirshfeld charges, whose free atoms are spherical, spin-restricted Hartree–Fock ones.", "energies": "Single points on those structures in def2-TZVPD, with no counterpoise correction. ωB97M-V is the main method, and each molecule has the spin that is lowest in it. Open shells are unrestricted, and so is a singlet saddle, pair's complex or molecule with a partly filled d shell, where ωB97X-D3(BJ) finds that lower. Those states were tested for stability only in that functional, from which the others start. The d⁰ molecules of Cr, Ru and Os were tested too, unless a doubt says otherwise, but are taken as open shells only where all four functionals prefer that by 8 kJ/mol or more, since exact exchange favours it. Other singlet molecules are restricted and untested. r²SCAN has no exact exchange, and usually puts barriers too low. Spin–orbit coupling is left out, but for the levels of free O, OH and halogen atoms, which are from separate first-order PBE0 runs in our DFT code.", "thermal_terms": "Ideal gases at 1 bar, of rigid rotors with unscaled harmonic vibrations, each in one conformer. The entropy of modes under about 100 cm⁻¹ is damped by Grimme's formula. All the methods share these terms.", "rates": "Transition-state theory from the free reactants over each saddle, with Eckart's tunnelling. That is in series with their meeting, as hard spheres 5 Å across, and with the products' parting, by detailed balance with such a meeting (or for a single product, with its falling apart at kT/h). They're forward rates, in the limit of high pressure, with any complex in a steady state. An error of 10 kJ/mol changes one eightfold at 300 °C. The shared entropies' error can be tenfold too, and isn't in the spread."}, "known_errors": ["Against measurements on small molecules, ωB97M-V missed three of our five marks. Its reaction enthalpies are off by 7 kJ/mol on average (8%) in 27 cases with no transition metal, which passed, and by 20 (24%) in 14 with one, which missed. Its 16 rates of abstraction are off threefold on average, which passed. Its 12 other rates are off twentyfold, and their changes between like cases by 106%, which missed. The worst are its only two of transition metals: Ti(NMe2)4 with NH3 is ten million times too slow, for no known reason, and Fe(CO)4 with H2, which changes spin, 20,000 times too fast. Its 20 activation energies are off by 7 kJ/mol (42%), which missed. In that order CCSD(T), which lacks that Ti case, is off by 6%, 16%, elevenfold, eightfold and 21%. Four more cases have no calculated rate. Nearly all the rates are of silanes and germanes, and none is of Mo, W, Ru, Rh or Ir, nor of an exchange between centres, a silylation, an addition to an oxo or a transfer of O.", "In 47 random cases with a rate, most of them small, a separate search from other random starts gave one over ten times higher in 1 (2%), by 300,000 times, and over ten times lower in 2.", "DFT refines only the potential's lowest saddle for a stage, unless that fails. "], "molecules": {"TaI5": {"spin": "singlet", "reacting_bonds": ["Ta–I 2.61 Å, order 1.26"], "charges_e": ["Ta +0.34"], "dipole_D": 0.01, "symmetry_number": 6}, "SiCl2": {"spin": "singlet", "dipole_D": 0.89, "symmetry_number": 2}, "Ta(SiCl2I)I4": {"spin": "singlet", "reacting_bonds": ["Ta–Si 2.57 Å, order 0.87", "Si–I 2.49 Å, order 0.92"], "charges_e": ["Ta +0.24", "Si +0.16"], "dipole_D": 0.37, "symmetry_number": 1}}, "the_parted_bond_in_the_product": "Ta–I 3.01 Å, order 0.50", "reaction_enthalpy_at_298_K_kJ_mol": {"ωB97M-V": -126.0, "PW6B95-D3(BJ)": -142.1, "PBE0-D3(BJ)": -147.3, "r²SCAN-D4": -129.8, "range": "21.3 kJ/mol, 16% of their mean size", "signs": "agree"}, "of_which_zero_point_kJ_mol": 6.0, "reaction_entropy_at_298_K_J_mol_K": -181.5, "ωB97M-V_reaction_free_energy_at_1_bar_kJ_mol": {"100 °C": -57.4, "200 °C": -38.2, "300 °C": -19.1, "400 °C": -0.1}, "paths": [{"whole_spin": "singlet", "tries": 64, "path": "The lowest found. A lower one may exist.", "stages": [{"no_barrier": "On the potential the free reactants can fall together into the product with no barrier. ωB97X-D3(BJ) single points at 24 places on that approach, from +9 to -177 kJ/mol over those molecules in their lowest spins, show none over 4 kJ/mol, though one between two of them wouldn't show, and that functional and basis tend to bind more than ωB97M-V does."}], "lowest_complexes_found": [{"what": "the reactants' complex", "enthalpy_over_the_free_reactants_at_298_K_kJ_mol": {"ωB97M-V": -51.6, "PW6B95-D3(BJ)": -68.9, "PBE0-D3(BJ)": -66.0, "r²SCAN-D4": -51.0, "range": "17.9 kJ/mol, 30% of their mean size", "signs": "agree"}, "entropy_at_298_K_J_mol_K": -168.4, "parting": ["Ta–I 2.85 Å, order 0.69"], "forming": ["Ta–Si 3.67 Å, order 0.03", "Si–I 2.67 Å, order 0.71"], "other_bonds_between_the_two": ["Ta–Cl 2.55 Å, order 0.58"], "charge_on_the_first_reactants_atoms_e": 0.08}]}], "rates": {"no_saddle": "The methods enter only by the reaction's free energy, so their agreement says nothing of the rate's error.", "°C": [100, 200, 300, 400], "log10_rate_constant_cm3_per_molecule_and_s": {"hard spheres": [-9.6, -9.6, -9.5, -9.5]}, "ωB97M-V_log10_chance_per_collision": [0.0, 0.0, 0.0, 0.0], "ωB97M-V_limited_at_300_°C_by": "the reactants' meeting, so this is only a ceiling, and the need to line up can make the real rate far lower"}, "doubts": ["A single product has to lose its energy in collisions, so at a reactor's low pressure the rate can be far lower, or the product may fall apart in another way."], "notes_on_the_results": {"doubts": ["In the product the parted bond is only 0.40 Å longer than it was, so some of it remains, as a bridge or as in a σ complex."]}, "run_times": ["search over shapes, conformers and spins, with the learned potential OrbMol-v2, 3 runs (3 to 9 atoms): 10 to 47 s each on 4 vCPUs (AMD EPYC).", "ωB97X-D3(BJ) relaxations and vibrations, and single points in four functionals, in PySCF (6 atoms): 1,069 s on 8 vCPUs (AMD EPYC).", "ωB97X-D3(BJ) relaxations and vibrations, and single points in four functionals, in PySCF (3 atoms): 74 s on 4 vCPUs (AMD EPYC).", "ωB97X-D3(BJ) relaxations and vibrations, and single points in four functionals, in PySCF (9 atoms): 4,052 s on 16 vCPUs (AMD EPYC).", "search for a reaction's path, with the learned potential OrbMol-v2 (9 atoms): 123 s on 16 vCPUs (AMD EPYC).", "ωB97X-D3(BJ) single points along a path, in PySCF (9 atoms): 1,004 s on 16 vCPUs (Intel Xeon).", "ωB97X-D3(BJ) relaxation of a complex, its vibrations, and single points in four functionals, in PySCF (9 atoms): 2,430 s on 16 vCPUs (AMD EPYC)."]}